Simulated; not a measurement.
{"formula": "Sr4Rh2HfO9", "space_group": "P321", "property": "orbital make-up of the electronic states", "method": {"name": "r²SCAN, with Löwdin's projections of the states", "program": "our DFT code", "known_error": "In our tests on 61 crystals, our DFT code and VASP agreed within 0.05 eV on a centre and 1 point on a share nine times in ten, but another choice of orbitals often changes a share by 10 to 60% of itself, and typically moves a centre by 0.1 eV, or by 0.3 for an early metal's d and 0.7 for a metal's p."}, "notes": ["Our DFT code projects the states on free atoms' orbitals, made orthogonal by Löwdin's method, and our own script averages over energy, so counts and shares are approximate.", "A shell's centre is the mean energy of the middle 80% of its filled states, over all its element's atoms, and its marks are the means around their 10% and 90% points. Its count includes its share of the bonds, so a formally empty shell has one too.", "What a shell has below the lowest energy that is counted, as in the 2s bands of N, O and F, is left out, so its count can be short.", "Energies are from the valence-band top, and states are counted down to −12 eV. A shell may have gaps between its marks, so its centre is a mean and needn't be a level. Weight in a distant band can pull a mark far out, and the centre too.", "The shares of the highest filled and the lowest empty state are means over any states that are degenerate with them. Those within 0.3 eV can differ, since a flatter band nearby can outweigh that state.", "The rest of the states lies in shells that aren't named, such as most elements' outer s, or in no orbital, as between the atoms. Most metals' empty p shells aren't projected on, so their neighbours' counts and shares take in part of that weight.", "The empty d shell of Sr is projected on for the shares, and not for the counts.", "The d shell of Sr is wide enough to take in part of the neighbours' states, so its weight in the filled states can be too high.", "These states are calculated without spin–orbit coupling, which would split Hf 5d.", "The remaining notes are on the crystal's structure and ground state.", "In our tests on compounds of Rh, Ir, Pd, Pt or Au with oxygen or a halogen, the gap in r²SCAN was typically 30 to 50% narrower than HSE06's, which may itself be too wide."], "structure": {"cell": {"a": 9.681, "c": 8.161}, "sites": [["Sr", "3e", 0.3694, 0, 0], ["Sr", "3f", 0.3219, 0, 0.5], ["Sr", "6g", 0.0363, 0.7006, 0.7476], ["Rh", "2c", 0, 0, 0.3333], ["Rh", "2d", "1/3", "2/3", 0.5694], ["Rh", "2d", "1/3", "2/3", 0.9029], ["Hf", "1a", 0, 0, 0], ["Hf", "2d", "1/3", "2/3", 0.2389], ["O", "3f", 0.8428, 0, 0.5], ["O", "6g", 0.0036, 0.1646, 0.1717], ["O", "6g", 0.1609, 0.5153, 0.7363], ["O", "6g", 0.179, 0.6836, 0.0641], ["O", "6g", 0.188, 0.6937, 0.4086]], "relaxed_in": "r²SCAN", "starting_structure": "a guess, made by putting other elements into another crystal's structure, and relaxing or resizing it with learned potentials"}, "values": {"filled_shells": {"Rh 4d": {"electrons_per_atom": 7.3, "centre_eV": -2.6, "lower_mark_eV": -5.6, "upper_mark_eV": -0.2}, "Hf 5d": {"electrons_per_atom": 1.8, "centre_eV": -4.26, "lower_mark_eV": -5.6, "upper_mark_eV": -2.0}, "O 2p": {"electrons_per_atom": 5.1, "centre_eV": -3.53, "lower_mark_eV": -5.4, "upper_mark_eV": -1.6}}, "shares_within_0.3_eV_of_the_valence_band_top_percent": {"Rh 4d": 62, "O 2p": 33, "Sr 4d": 2, "Hf 5d": 1, "the rest": 2}, "shares_within_0.3_eV_of_the_conduction_band_bottom_percent": {"Rh 4d": 55, "O 2p": 32, "Sr 4d": 5, "Hf 5d": 1, "the rest": 8}, "shares_of_the_highest_filled_state_percent": {"Rh 4d": 66, "O 2p": 32, "Sr 4d": 1, "the rest": 1}, "shares_of_the_lowest_empty_state_percent": {"Rh 4d": 54, "O 2p": 31, "Sr 4d": 6, "Hf 5d": 1, "the rest": 8}}, "ground_state": {"method": "r²SCAN", "program": "our DFT code", "energy_above_hull_meV_per_atom": 0, "magnetic_order": "none"}, "run_times": {"this_property": ["Our DFT code, r²SCAN single point with density of states, 2 runs (48 atoms, 3×3×3 k-mesh, 7×7×7 k-mesh for the density of states): 3.8 to 3.9 min each on 16 vCPUs (AMD EPYC).", "Of these, the runs added for the analysis of the shells (methods run: r²SCAN) used 62 vCPU-minutes.", "Of these, the runs added for the analysis of the band edges (methods run: r²SCAN) used 61 vCPU-minutes.", "A calculation may also rest on runs that weren't added for it."]}}